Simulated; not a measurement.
{"material": "C2/m As₂Te₃(001) on I4₁/amd TbAsO₄(100)", "family": "junctions of semiconductors and insulators", "design": {"substrate": "TbAsO4", "film": "As2Te3", "fit": 1}, "method": "One abrupt interface between two stoichiometric slabs in vacuum, at 0 K, with the film strained to the substrate. Each crystal was relaxed beforehand in r²SCAN+rVV10 in VASP. The learned potential PET-MAD ranked its faces and endings, and with D3 chose the arrangement, and but for a ferromagnet set the film's thinning and inner displacements and each slab's far face, which DFT holds as they are. r²SCAN+rVV10 in our DFT code (PAW, 480 eV, dipole correction) relaxed up to 6 Å on each side of the interface, and the same atoms of each slab alone, for up to three pairs of endings. The values are those of the pair with the highest work of separation less what its two cuts cost in the potential. Band edges are those of the unstrained bulk crystals in HSE06, plus any spin–orbit shift from r²SCAN in VASP, lined up by the atoms' potentials in each slab's middle, and followed to the interface along any field there.", "check_against_measurements": {"summary": "The valence offsets were compared with published measurements on 103 pairs, whatever face was measured, and the conduction offsets on 40, many of them derived from measured gaps. They were 0.91 and 0.93 eV off (root mean square). Half of the valence offsets were within 0.38 eV, but 19 missed by over 1 eV, and the worst by 3.9 eV. Sorted afterwards, those with a face that is said to be made neutral by a partly filled plane, or with a warning of a field, did no better than predicting no change, and those with a gap of over 6 eV were about 1.2 eV off. The work and the dipole are unchecked. About a fifth of the library was added after this comparison: most of its magnets, ordered alloys and semimetals, every crystal of over 24 atoms, and those with Pr, Nd or a noble gas.", "properties": {"valence offset": {"bar": "missed, with a mean error in a change of 0.92 eV, against a bar of 0.35 and 1.76 for predicting no change", "least_change_taken_as_resolved": "0.95 eV"}, "conduction offset": {"bar": "missed, with a mean error in a change of 0.70 eV, against a bar of 0.35 and 1.42 for predicting no change", "least_change_taken_as_resolved": "0.95 eV"}}}, "known_limit": "Where our DFT code holds a lanthanide's 4f shell in the core, it uses pslibrary's PAW files with an added f projector. That projector was set by agreement with VASP, so a repeat in VASP isn't wholly independent. Our DFT code often warns that a k-mesh, which is shifted off Γ, lacks the crystal's symmetry. For 107 bulk crystals with that warning, the HSE06 gaps were within 0.1 eV of VASP's. Its effect on the slabs is untested.", "warnings": ["Spin–orbit coupling may close or invert As₂Te₃'s gap, which these edges don't allow for, so they may be out by a few tenths of an eV.", "The 4f electrons of Tb are held in the core, as for a trivalent atom.", "Nothing tests whether the two crystals would react, or whether this interface could be grown. Other faces, endings or oxygen contents can give very different values."], "caution": "Some of these results are doubtful; see the notes after them.", "substrate": {"formula": "TbAsO4", "space_group": "I4_1/amd", "lattice_lengths_A": [7.066, 7.066, 6.319], "face": "(100)", "cells_in_the_ending": 1, "outer_planes_before_relaxing": "O₂, Tb₂As₂O₄ at 1.3 Å, O₂ at 2.6 Å", "hse06_gap_eV": 6.0, "spin_orbit_coupling_included": true, "bare_ionisation_energy_eV": 9.02, "bare_electron_affinity_eV": 3.02}, "film": {"formula": "As2Te3", "space_group": "C2/m", "lattice_lengths_A": [14.653, 4.022, 10.022], "face": "(001)", "cells_in_the_ending": 1, "outer_planes_before_relaxing": "As, Te at 1.0 Å, Te at 1.5 Å, As at 3.0 Å", "hse06_gap_eV": 0.67, "spin_orbit_coupling_included": true, "bare_ionisation_energy_eV": 4.98, "bare_electron_affinity_eV": 4.32}, "fit": "3 cells of As₂Te₃(001) on 2 of TbAsO₄(100), with [130] along [01-1], in 89.3 Å² and 234 atoms; the film is strained by +4.8% and −3.6% in the plane and −1.7% along its normal", "values": {"valence_offset_eV": 3.82, "conduction_offset_eV": -1.52, "work_of_separation_J_per_m2": 0.31, "shortest_distance_across_A": 2.82, "interface_dipole_eV": -0.22, "alignment": "straddling (type I), with the lower conduction edge in As₂Te₃ and the higher valence edge in As₂Te₃"}, "standard_errors": {}, "definitions": {"valence_offset_eV": "The film's valence edge less the substrate's.", "conduction_offset_eV": "The film's conduction edge less the substrate's.", "work_of_separation_J_per_m2": "The energy to part the interface into two relaxed slabs, with the film still strained.", "shortest_distance_across_A": "The shortest distance between an atom of the substrate and one of the film.", "interface_dipole_eV": "How far joining raises the film's levels against the substrate's, from where a common vacuum level puts them."}, "search": ["the learned potential PET-MAD, with D3's dispersion, relaxed 32 placings, and has a work of separation of 0.33 J/m² for this one", "TbAsO₄ ends, before relaxing and in one cell of its face, in O₂, Tb₂As₂O₄ at 1.3 Å, O₂ at 2.6 Å", "As₂Te₃ ends, before relaxing and in one cell of its face, in As, Te at 1.0 Å, Te at 1.5 Å, As at 3.0 Å", "the potential has no spin, and was given Y in place of Tb"], "other_endings": [], "bonding": "shortest distance across 2.82 Å (As–O, the film's atom first); contacts within 1.17 times their covalent radii and 0.7 Å of both atoms' shortest: As–Tb 1.1 per nm² at 3.63 Å, Te–Tb 1.1 per nm² at 3.80 Å", "structure": {"cell_A": [[6.319, 7.066, 0.0], [-6.319, 7.066, 0.0], [0.0, 0.0, 64.0]], "symbols": "O O Tb Tb As As O O O O O O O O Tb Tb As As O O O O O O O O Tb Tb As As O O O O O O O O Tb Tb As As O O O O O O O O Tb Tb As As O O O O O O O O Tb Tb As As O O O O O O O O Tb Tb As As O O O O O O O O Tb Tb As As O O O O O O O O Tb Tb As As O O O O O O O O Tb Tb As As O O O O O O O O Tb Tb As As O O O O O O O O Tb Tb As As O O O O O O As Te Te As Te Te As Te Te As As Te Te As Te Te As Te Te As As Te Te As Te Te As Te Te As As Te Te As Te Te As Te Te As As Te Te As Te Te As Te Te As As Te Te As Te Te As Te Te As As Te Te As Te Te As Te Te As As Te Te As Te Te As Te Te As As Te Te As Te Te As Te Te As", "substrate_atoms": 144, "positions_from_the_learned_potential_A": [[-1.17, 10.6, 6.99], [-0.41, 7.07, 6.99], [-4.82, 7.07, 8.32], [-3.08, 10.6, 8.32], [0.0, 3.53, 8.17], [-1.58, 7.07, 8.17], [1.16, 2.27, 8.16], [-2.74, 8.32, 8.16], [1.16, 4.79, 8.16], [3.58, 5.81, 8.16], [-0.56, 7.07, 9.55], [-1.02, 10.6, 9.55], [-4.28, 7.06, 10.5], [2.69, 3.54, 10.5], [-1.56, 10.6, 11.76], [6.3, 7.07, 11.76], [-3.16, 7.07, 11.77], [1.58, 3.53, 11.77], [4.25, 5.78, 11.78], [0.49, 4.82, 11.78], [-2.08, 8.35, 11.77], [0.49, 2.25, 11.78], [2.68, 3.53, 13.05], [-4.26, 7.07, 13.05], [-1.1, 10.6, 14.01], [-0.48, 7.07, 14.01], [1.58, 7.07, 15.3], [3.16, 3.53, 15.3], [0.0, 3.53, 15.3], [-1.58, 7.07, 15.3], [1.1, 2.25, 15.3], [-2.68, 8.35, 15.3], [1.1, 4.82, 15.3], [3.64, 5.78, 15.3], [-0.48, 7.07, 16.58], [-1.1, 10.6, 16.58], [2.06, 7.07, 17.54], [2.68, 3.53, 17.54], [-1.58, 10.6, 18.83], [0.0, 0.0, 18.83], [-3.16, 7.07, 18.83], [1.58, 3.53, 18.83], [4.26, 5.78, 18.83], [0.48, 4.82, 18.83], [-2.06, 8.35, 18.83], [0.48, 2.25, 18.83], [2.68, 3.53, 20.12], [-4.26, 7.07, 20.12], [-1.1, 10.6, 21.07], [-0.48, 7.07, 21.07], [1.6, 7.06, 22.33], [3.15, 3.53, 22.33], [-0.01, 3.53, 22.35], [-1.58, 7.06, 22.34], [1.08, 2.25, 22.36], [-2.67, 8.35, 22.36], [1.08, 4.82, 22.36], [3.65, 5.78, 22.36], [-0.47, 7.06, 23.62], [-1.1, 10.6, 23.64], [2.13, 7.07, 24.58], [2.63, 3.55, 24.56], [-1.65, 10.59, 25.8], [-6.24, 7.07, 25.81], [-3.15, 7.06, 25.93], [1.57, 3.53, 25.9], [4.32, 5.79, 25.94], [0.43, 4.79, 25.9], [-2.01, 8.32, 25.9], [0.42, 2.26, 25.88], [2.7, 3.5, 27.12], [2.0, 6.96, 27.13], [-1.17, 3.53, 6.99], [5.91, 7.07, 6.99], [1.49, 7.07, 8.32], [-3.08, 3.53, 8.32], [0.0, 10.6, 8.17], [4.73, 7.07, 8.17], [1.16, 9.34, 8.16], [3.58, 8.32, 8.16], [1.16, 11.86, 8.16], [-2.74, 5.81, 8.16], [5.76, 7.07, 9.55], [-1.02, 3.53, 9.55], [2.04, 7.06, 10.5], [2.69, 10.6, 10.5], [-1.56, 3.53, 11.76], [-0.02, 7.07, 11.76], [3.16, 7.07, 11.77], [1.58, 10.6, 11.77], [-2.07, 5.78, 11.78], [0.49, 11.88, 11.78], [4.24, 8.35, 11.77], [0.49, 9.31, 11.78], [2.68, 10.6, 13.05], [2.06, 7.07, 13.05], [-1.1, 3.53, 14.01], [5.84, 7.07, 14.01], [-4.74, 7.07, 15.3], [-3.16, 3.53, 15.3], [0.0, 10.6, 15.3], [4.74, 7.07, 15.3], [1.1, 9.31, 15.3], [3.64, 8.35, 15.3], [1.1, 11.89, 15.3], [-2.68, 5.78, 15.3], [5.84, 7.07, 16.58], [-1.1, 3.53, 16.58], [-4.26, 7.07, 17.54], [2.68, 10.6, 17.54], [-1.58, 3.53, 18.83], [0.0, 7.07, 18.83], [3.16, 7.07, 18.83], [1.58, 10.6, 18.83], [-2.06, 5.78, 18.83], [0.48, 11.89, 18.83], [4.26, 8.35, 18.83], [0.48, 9.31, 18.83], [2.68, 10.6, 20.12], [2.06, 7.07, 20.12], [-1.1, 3.53, 21.07], [5.84, 7.07, 21.07], [-4.73, 7.07, 22.34], [3.15, 10.6, 22.34], [0.0, 10.6, 22.34], [4.74, 7.07, 22.35], [1.09, 9.31, 22.36], [3.65, 8.35, 22.36], [1.09, 11.89, 22.35], [-2.67, 5.78, 22.35], [5.85, 7.06, 23.64], [-1.12, 3.54, 23.63], [-4.2, 7.03, 24.58], [2.61, 10.61, 24.58], [-1.64, 3.53, 25.81], [0.07, 7.05, 25.77], [3.16, 7.04, 25.94], [1.58, 10.6, 25.94], [-2.0, 5.8, 25.97], [0.43, 11.85, 25.98], [4.29, 8.32, 25.98], [0.44, 9.32, 25.98], [2.75, 10.59, 27.14], [-4.3, 7.08, 27.15], [1.69, 8.56, 57.01], [-0.4, 13.14, 56.26], [-0.41, 9.53, 55.59], [-4.63, 6.79, 54.31], [1.7, 11.35, 53.21], [-0.41, 0.66, 52.58], [-0.42, 12.26, 51.5], [-0.41, 9.62, 50.04], [-4.62, 6.05, 49.62], [1.69, 10.69, 48.61], [5.9, 7.47, 47.36], [-0.41, 12.11, 46.36], [-0.41, 8.54, 45.92], [-4.63, 5.89, 44.47], [1.7, 10.47, 43.35], [5.91, 6.9, 42.81], [-0.42, 11.48, 41.68], [-0.41, 8.84, 40.22], [-4.62, 5.27, 39.8], [1.69, 9.91, 38.79], [5.9, 6.69, 37.54], [-0.41, 11.33, 36.54], [-4.62, 7.76, 36.1], [1.69, 12.18, 34.65], [1.78, 9.65, 33.64], [-0.42, 13.09, 32.95], [-0.4, 10.6, 31.85], [-0.37, 7.78, 30.59], [1.6, 11.37, 30.05], [1.64, 8.91, 29.14], [-0.41, 1.5, 57.01], [-2.5, 6.08, 56.26], [3.8, 9.53, 55.59], [-0.42, 6.79, 54.31], [-0.41, 4.28, 53.21], [-2.51, 7.72, 52.58], [-2.52, 5.19, 51.5], [3.8, 9.62, 50.04], [-0.41, 6.05, 49.62], [-0.41, 3.63, 48.61], [-2.53, 7.47, 47.36], [-2.51, 5.04, 46.36], [3.8, 8.54, 45.92], [-0.42, 5.89, 44.47], [-0.41, 3.4, 43.35], [-2.51, 6.9, 42.81], [-2.52, 4.41, 41.68], [3.8, 8.84, 40.22], [-0.41, 5.27, 39.8], [-0.41, 2.85, 38.79], [-2.53, 6.69, 37.54], [-2.51, 4.26, 36.54], [-0.41, 7.76, 36.1], [-0.42, 5.11, 34.65], [-0.39, 2.59, 33.53], [-2.51, 6.02, 32.96], [-2.55, 3.51, 31.82], [3.71, 7.84, 30.52], [-0.47, 4.14, 29.66], [-0.39, 1.61, 29.15], [-2.52, 8.56, 57.01], [1.71, 6.08, 56.26], [1.7, 2.46, 55.59], [3.79, 6.79, 54.31], [3.8, 4.28, 53.21], [1.7, 7.72, 52.58], [1.69, 5.19, 51.5], [1.7, 2.55, 50.04], [3.8, 6.05, 49.62], [-2.52, 10.69, 48.61], [1.69, 7.47, 47.36], [1.7, 5.04, 46.36], [-4.62, 8.54, 45.92], [3.8, 5.89, 44.47], [-2.51, 10.47, 43.35], [1.7, 6.9, 42.81], [1.69, 4.41, 41.68], [-4.62, 8.84, 40.22], [3.8, 5.27, 39.8], [-2.52, 9.91, 38.79], [1.69, 6.69, 37.54], [1.7, 4.26, 36.54], [3.8, 7.76, 36.1], [3.8, 5.11, 34.65], [-2.63, 9.65, 33.6], [1.7, 6.05, 32.98], [1.71, 3.5, 31.87], [-4.57, 7.88, 30.64], [-2.37, 11.29, 29.94], [-2.45, 8.8, 29.19]], "relaxed_positions_A": [[-1.17, 10.6, 6.99], [-0.41, 7.07, 6.99], [-4.82, 7.07, 8.32], [-3.08, 10.6, 8.32], [0.0, 3.53, 8.17], [-1.58, 7.07, 8.17], [1.16, 2.27, 8.16], [-2.74, 8.32, 8.16], [1.16, 4.79, 8.16], [3.58, 5.81, 8.16], [-0.56, 7.07, 9.55], [-1.02, 10.6, 9.55], [-4.28, 7.06, 10.5], [2.69, 3.54, 10.5], [-1.56, 10.6, 11.76], [6.3, 7.07, 11.76], [-3.16, 7.07, 11.77], [1.58, 3.53, 11.77], [4.25, 5.78, 11.78], [0.49, 4.82, 11.78], [-2.08, 8.35, 11.77], [0.49, 2.25, 11.78], [2.68, 3.53, 13.05], [-4.26, 7.07, 13.05], [-1.1, 10.6, 14.01], [-0.48, 7.07, 14.01], [1.58, 7.07, 15.3], [3.16, 3.53, 15.3], [0.0, 3.53, 15.3], [-1.58, 7.07, 15.3], [1.1, 2.25, 15.3], [-2.68, 8.35, 15.3], [1.1, 4.82, 15.3], [3.64, 5.78, 15.3], [-0.48, 7.07, 16.58], [-1.1, 10.6, 16.58], [2.06, 7.07, 17.54], [2.68, 3.53, 17.54], [-1.58, 10.6, 18.83], [0.0, 0.0, 18.83], [-3.16, 7.07, 18.83], [1.58, 3.53, 18.83], [4.26, 5.78, 18.83], [0.48, 4.82, 18.83], [-2.06, 8.35, 18.83], [0.48, 2.25, 18.83], [2.68, 3.53, 20.12], [-4.26, 7.07, 20.12], [-1.1, 10.6, 21.07], [-0.48, 7.07, 21.07], [1.6, 7.06, 22.36], [3.15, 3.53, 22.36], [-0.01, 3.53, 22.36], [-1.57, 7.06, 22.35], [1.08, 2.25, 22.36], [-2.66, 8.35, 22.36], [1.08, 4.82, 22.36], [3.66, 5.78, 22.36], [-0.46, 7.06, 23.63], [-1.11, 10.6, 23.64], [2.13, 7.08, 24.58], [2.64, 3.54, 24.57], [-1.65, 10.59, 25.84], [-6.26, 7.07, 25.87], [-3.16, 7.06, 25.95], [1.57, 3.53, 25.9], [4.32, 5.79, 25.95], [0.43, 4.8, 25.86], [-2.02, 8.32, 25.9], [0.43, 2.27, 25.88], [2.69, 3.51, 27.13], [1.99, 6.96, 27.14], [-1.17, 3.53, 6.99], [5.91, 7.07, 6.99], [1.49, 7.07, 8.32], [-3.08, 3.53, 8.32], [0.0, 10.6, 8.17], [4.73, 7.07, 8.17], [1.16, 9.34, 8.16], [3.58, 8.32, 8.16], [1.16, 11.86, 8.16], [-2.74, 5.81, 8.16], [5.76, 7.07, 9.55], [-1.02, 3.53, 9.55], [2.04, 7.06, 10.5], [2.69, 10.6, 10.5], [-1.56, 3.53, 11.76], [-0.02, 7.07, 11.76], [3.16, 7.07, 11.77], [1.58, 10.6, 11.77], [-2.07, 5.78, 11.78], [0.49, 11.88, 11.78], [4.24, 8.35, 11.77], [0.49, 9.31, 11.78], [2.68, 10.6, 13.05], [2.06, 7.07, 13.05], [-1.1, 3.53, 14.01], [5.84, 7.07, 14.01], [-4.74, 7.07, 15.3], [-3.16, 3.53, 15.3], [0.0, 10.6, 15.3], [4.74, 7.07, 15.3], [1.1, 9.31, 15.3], [3.64, 8.35, 15.3], [1.1, 11.89, 15.3], [-2.68, 5.78, 15.3], [5.84, 7.07, 16.58], [-1.1, 3.53, 16.58], [-4.26, 7.07, 17.54], [2.68, 10.6, 17.54], [-1.58, 3.53, 18.83], [0.0, 7.07, 18.83], [3.16, 7.07, 18.83], [1.58, 10.6, 18.83], [-2.06, 5.78, 18.83], [0.48, 11.89, 18.83], [4.26, 8.35, 18.83], [0.48, 9.31, 18.83], [2.68, 10.6, 20.12], [2.06, 7.07, 20.12], [-1.1, 3.53, 21.07], [5.84, 7.07, 21.07], [-4.73, 7.07, 22.37], [3.15, 10.6, 22.36], [-0.01, 10.6, 22.35], [4.75, 7.07, 22.36], [1.08, 9.31, 22.36], [3.66, 8.35, 22.35], [1.08, 11.88, 22.35], [-2.66, 5.78, 22.36], [5.85, 7.07, 23.65], [-1.13, 3.53, 23.64], [-4.21, 7.03, 24.6], [2.61, 10.61, 24.59], [-1.63, 3.53, 25.87], [0.05, 7.05, 25.82], [3.15, 7.04, 25.95], [1.57, 10.6, 25.95], [-2.01, 5.8, 25.98], [0.43, 11.86, 25.98], [4.28, 8.32, 25.99], [0.44, 9.33, 25.98], [2.74, 10.59, 27.15], [-4.31, 7.08, 27.17], [1.7, 8.53, 57.0], [-0.4, 13.11, 56.24], [-0.41, 9.49, 55.57], [-4.63, 6.76, 54.3], [1.7, 11.31, 53.2], [-0.41, 0.62, 52.56], [-0.41, 12.22, 51.49], [-0.41, 9.58, 50.03], [-4.62, 6.01, 49.61], [1.69, 10.66, 48.59], [5.9, 7.43, 47.34], [-0.4, 12.08, 46.35], [-0.41, 8.51, 45.91], [-4.63, 5.86, 44.45], [1.7, 10.44, 43.33], [5.91, 6.87, 42.79], [-0.41, 11.44, 41.67], [-0.41, 8.8, 40.21], [-4.62, 5.23, 39.79], [1.69, 9.88, 38.77], [5.9, 6.65, 37.52], [-0.4, 11.29, 36.52], [-4.62, 7.72, 36.09], [1.69, 12.14, 34.63], [1.82, 9.64, 33.53], [-0.42, 13.09, 32.92], [-0.39, 10.67, 31.74], [-0.38, 7.79, 30.64], [1.62, 11.39, 29.99], [1.64, 8.88, 29.17], [-0.41, 1.46, 57.0], [-2.5, 6.04, 56.24], [3.8, 9.49, 55.57], [-0.42, 6.76, 54.3], [-0.41, 4.25, 53.2], [-2.51, 7.69, 52.56], [-2.52, 5.16, 51.49], [3.8, 9.58, 50.03], [-0.41, 6.01, 49.61], [-0.41, 3.59, 48.59], [-2.52, 7.43, 47.34], [-2.51, 5.01, 46.35], [3.8, 8.51, 45.91], [-0.42, 5.86, 44.45], [-0.4, 3.37, 43.33], [-2.51, 6.87, 42.79], [-2.52, 4.38, 41.67], [3.8, 8.8, 40.21], [-0.41, 5.23, 39.79], [-0.41, 2.81, 38.77], [-2.52, 6.65, 37.52], [-2.51, 4.23, 36.52], [-0.41, 7.72, 36.09], [-0.42, 5.08, 34.63], [-0.38, 2.59, 33.43], [-2.51, 6.02, 32.95], [-2.57, 3.55, 31.78], [3.71, 7.85, 30.62], [-0.53, 4.09, 29.47], [-0.43, 1.56, 29.11], [-2.52, 8.53, 57.0], [1.71, 6.04, 56.24], [1.7, 2.43, 55.57], [3.79, 6.76, 54.3], [3.81, 4.25, 53.2], [1.7, 7.69, 52.56], [1.69, 5.16, 51.49], [1.7, 2.52, 50.03], [3.81, 6.01, 49.61], [-2.52, 10.66, 48.59], [1.69, 7.43, 47.34], [1.7, 5.01, 46.35], [-4.62, 8.51, 45.91], [3.8, 5.86, 44.45], [-2.51, 10.44, 43.33], [1.7, 6.87, 42.79], [1.69, 4.38, 41.67], [-4.62, 8.8, 40.21], [3.81, 5.23, 39.79], [-2.52, 9.88, 38.77], [1.69, 6.65, 37.52], [1.7, 4.23, 36.52], [3.8, 7.72, 36.09], [3.8, 5.08, 34.63], [-2.66, 9.65, 33.49], [1.7, 6.04, 32.99], [1.7, 3.52, 31.85], [-4.59, 7.88, 30.67], [-2.32, 11.3, 29.84], [-2.44, 8.78, 29.19]], "largest_force_eV_per_A": 0.04}, "notes_on_the_results": {"warnings": ["Alone, the slab of As₂Te₃ has states deep in its gap, as a face that isn't fully reconstructed does. Its bare levels, the dipole and the work may therefore be far from a real surface's."]}, "run_times": ["structure search with the learned potential PET-MAD and D3 (234 atoms): 656 s on 16 vCPUs (AMD EPYC).", "r²SCAN+rVV10 potentials and edges of a bulk crystal in our DFT code, 2 runs (10 to 12 atoms): 6 to 10 s each on 16 vCPUs (AMD EPYC).", "HSE06 band edges of a bulk crystal in our DFT code (12 atoms): 72 s on 16 vCPUs (AMD EPYC).", "HSE06 band edges of a bulk crystal in our DFT code (10 atoms): 19 s on 16 vCPUs (AMD EPYC).", "r²SCAN+rVV10 relaxation of a slab in our DFT code, 3 runs (90 to 234 atoms): 105 to 1,176 s each on 16 vCPUs (AMD EPYC).", "r²SCAN+rVV10 single point of a slab in our DFT code, 3 runs (90 to 234 atoms): 56 to 333 s each on 16 vCPUs (AMD EPYC, Intel Xeon)."]}